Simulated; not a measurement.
{"material": "P4₂/mnm MgF₂(100) on Pnma CaTiO₃(001)", "family": "junctions of semiconductors and insulators", "design": {"substrate": "CaTiO3", "film": "MgF2", "fit": 1}, "method": "One abrupt interface between two stoichiometric slabs in vacuum, at 0 K, with the film strained to the substrate. Indices are on the axes of each space group's standard setting. Each crystal was relaxed beforehand in r²SCAN+rVV10 in VASP. The learned potential PET-MAD ranked its faces and endings, and with D3 chose the arrangement, and but for magnetic metals and some other magnets set the film's thinning and inner displacements and each slab's far face, which DFT holds as they are. r²SCAN+rVV10 in our DFT code (PAW, 480 eV, dipole correction) relaxed up to 6 Å on each side of the interface, and the same atoms of each slab alone, for up to three pairs of endings. The values are those of the pair with the highest work of separation less the cost of its two cuts, which is the potential's less what the bare slabs gain in DFT. Band edges are those of the unstrained bulk crystals in HSE06, plus any spin–orbit shift from r²SCAN in VASP, lined up by the atoms' potentials in each slab's middle, and followed to the interface along any field there.", "check_against_measurements": {"summary": "The valence offsets were compared with published measurements on 103 pairs, whatever face was measured, and the conduction offsets on 40, many of them derived from measured gaps. They were 0.91 and 0.93 eV off (root mean square). Half of the valence offsets were within 0.38 eV, but 19 missed by over 1 eV, and the worst by 3.9 eV. Sorted afterwards, those with a face that is said to be made neutral by a partly filled plane, or with a warning of a field, did no better than predicting no change, and those with a gap of over 6 eV were about 1.2 eV off. The work and the dipole are unchecked. About a fifth of the library was added after this comparison: most of its magnets, ordered alloys and semimetals, every crystal of over 24 atoms, and those with Pr, Nd or a noble gas.", "properties": {"valence offset": {"bar": "missed, with a mean error in a change of 0.92 eV, against a bar of 0.35 and 1.76 for predicting no change", "least_change_taken_as_resolved": "0.95 eV"}, "conduction offset": {"bar": "missed, with a mean error in a change of 0.70 eV, against a bar of 0.35 and 1.42 for predicting no change", "least_change_taken_as_resolved": "0.95 eV"}}}, "warnings": ["Nothing tests how far the two crystals would react in time, or whether this interface could be grown. Other faces, endings or oxygen contents can give very different values."], "caution": "Some of these results are doubtful; see the notes after them.", "substrate": {"formula": "CaTiO3", "space_group": "Pnma", "lattice_lengths_A": [5.444, 7.62, 5.363], "face": "(001)", "cells_in_the_ending": 1, "outer_planes_before_relaxing": "O₂, O at 0.7 Å, Ca₂Ti₂ at 1.1 Å, O at 1.5 Å", "on_the_relaxed_bare_face": "each element's outermost atom lies at a depth of 0.0 Å for O, 0.7 Å for Ca and 0.9 Å for Ti", "hse06_gap_eV": 3.93, "r2scan_rvv10_gap_without_spin_orbit_coupling_eV": 2.82, "spin_orbit_coupling_included": false, "bare_ionisation_energy_eV": 7.32, "bare_electron_affinity_eV": 3.4}, "film": {"formula": "MgF2", "space_group": "P4_2/mnm", "lattice_lengths_A": [4.586, 4.586, 3.027], "face": "(100)", "cells_in_the_ending": 1, "outer_planes_before_relaxing": "F, Mg at 0.9 Å, F at 1.8 Å, F at 2.3 Å", "on_the_relaxed_bare_face": "each element's outermost atom lies at a depth of 0.0 Å for F and 0.9 Å for Mg", "note": "The lattice lengths are the unstrained crystal's, and the bare levels the strained film's.", "hse06_gap_eV": 9.63, "r2scan_rvv10_gap_without_spin_orbit_coupling_eV": 8.14, "spin_orbit_coupling_included": false, "bare_ionisation_energy_eV": 11.32, "bare_electron_affinity_eV": 1.69}, "fit": "3 cells of MgF₂(100) on 1 of CaTiO₃(001), with [01-1] along [100], in 41.5 Å² and 142 atoms; the film is strained by +3.2% and −3.5% in the plane and +0.8% along its normal", "values": {"valence_offset_eV": -2.59, "conduction_offset_eV": 3.12, "work_of_separation_J_per_m2": 1.75, "shortest_distance_across_A": 2.01, "interface_dipole_eV": 1.41, "alignment": "straddling (type I), with the lower conduction edge in CaTiO₃ and the higher valence edge in CaTiO₃"}, "standard_errors": {}, "definitions": {"valence_offset_eV": "The film's valence edge less the substrate's.", "conduction_offset_eV": "The film's conduction edge less the substrate's.", "work_of_separation_J_per_m2": "The energy to part the interface into two relaxed slabs, with the film still strained.", "shortest_distance_across_A": "The shortest distance between an atom of the substrate and one of the film.", "interface_dipole_eV": "How far joining raises the film's levels against the substrate's, from where a common vacuum level puts them."}, "search": ["the learned potential PET-MAD, with D3's dispersion, relaxed 32 placings, and has a work of separation of 1.82 J/m² for this one", "CaTiO₃ ends, before relaxing and in one cell of its face, in O₂, O at 0.7 Å, Ca₂Ti₂ at 1.1 Å, O at 1.5 Å", "MgF₂ ends, before relaxing and in one cell of its face, in F, Mg at 0.9 Å, F at 1.8 Å, F at 2.3 Å"], "other_endings": [], "bonding": "shortest distance across 2.01 Å (Mg–O, the film's atom first); contacts within 1.17 times their covalent radii and 0.7 Å of both atoms' shortest: Mg–O 9.6 per nm² at 2.01–2.30 Å, F–Ti 4.8 per nm² at 2.02–2.09 Å, F–Ca 7.2 per nm² at 2.14–2.67 Å", "structure": {"cell_A": [[5.444, 0.0, 0.0], [0.0, 7.62, 0.0], [0.0, 0.0, 50.4]], "symbols": "O O O Ca Ti Ti Ca O O O O O O Ca Ti Ti Ca O O O O O O Ca Ti Ti Ca O O O O O O Ca Ti Ti Ca O O O O O O Ca Ti Ti Ca O O O O O O Ca Ti Ti Ca O O O O O O Ca Ti Ti Ca O O O F Mg F F Mg F F Mg F F Mg F F Mg F F Mg F F Mg F F Mg F F Mg F F Mg F F Mg F F Mg F F Mg F F Mg F F Mg F F Mg F F Mg F F Mg F F Mg F F Mg F F Mg F F Mg F F Mg F F Mg F", "substrate_atoms": 70, "positions_from_the_learned_potential_A": [[1.77, 3.75, 6.8], [1.77, 0.07, 6.8], [5.26, 5.72, 7.27], [2.92, 1.91, 7.71], [0.28, 7.57, 7.72], [0.28, 3.86, 7.72], [2.89, 5.72, 7.49], [5.28, 1.91, 7.73], [3.81, 4.02, 8.8], [3.81, 7.42, 8.8], [1.05, 4.06, 9.35], [1.05, 7.37, 9.35], [2.57, 1.9, 9.98], [5.23, 5.72, 10.37], [2.79, 0.01, 10.36], [2.79, 3.81, 10.36], [0.24, 1.91, 10.43], [2.84, 5.72, 10.77], [4.3, 3.5, 11.51], [4.3, 0.31, 11.51], [1.58, 3.51, 11.94], [1.58, 0.3, 11.94], [0.1, 5.72, 12.66], [2.95, 1.9, 13.02], [0.0, 0.0, 13.06], [0.0, 3.81, 13.06], [2.5, 5.72, 13.11], [5.34, 1.9, 13.47], [3.86, 4.11, 14.19], [3.86, 7.32, 14.19], [1.14, 4.11, 14.62], [1.14, 7.32, 14.62], [2.62, 1.9, 15.34], [5.22, 5.72, 15.7], [2.72, 0.0, 15.75], [2.72, 3.81, 15.75], [0.22, 1.9, 15.79], [2.82, 5.72, 16.15], [4.3, 3.51, 16.87], [4.3, 0.3, 16.87], [1.58, 3.51, 17.3], [1.58, 0.3, 17.3], [0.1, 5.72, 18.02], [2.95, 1.9, 18.38], [0.0, 0.0, 18.43], [0.0, 3.81, 18.43], [2.5, 5.72, 18.47], [5.34, 1.9, 18.83], [3.87, 4.11, 19.52], [3.92, 7.33, 19.58], [1.16, 4.13, 19.97], [1.18, 7.3, 19.97], [2.62, 1.9, 20.69], [5.2, 5.72, 21.01], [2.67, 7.6, 21.15], [2.67, 3.79, 21.08], [0.21, 1.81, 21.14], [2.87, 5.71, 21.49], [4.34, 3.42, 22.15], [4.26, 0.33, 22.37], [1.62, 3.53, 22.64], [1.57, 0.3, 22.63], [0.14, 5.69, 23.27], [2.92, 1.97, 23.65], [5.32, 7.62, 23.9], [5.29, 3.86, 23.67], [2.47, 5.68, 23.78], [0.01, 1.88, 24.38], [3.83, 4.14, 24.69], [4.07, 7.03, 25.09], [5.04, 1.67, 43.6], [3.63, 2.58, 42.67], [3.67, 0.7, 41.84], [4.62, 3.27, 41.15], [0.86, 2.54, 40.3], [2.51, 1.8, 39.44], [5.23, 1.8, 38.85], [3.58, 2.54, 37.97], [3.76, 0.76, 37.09], [4.66, 3.3, 36.54], [0.86, 2.54, 35.66], [2.49, 1.79, 34.78], [5.21, 1.79, 34.23], [3.58, 2.54, 33.35], [3.76, 0.76, 32.47], [4.66, 3.3, 31.92], [0.86, 2.54, 31.04], [2.49, 1.79, 30.15], [5.2, 1.81, 29.62], [3.57, 2.56, 28.69], [3.76, 0.72, 27.9], [4.68, 3.3, 27.23], [0.81, 2.48, 26.37], [2.55, 1.83, 25.76], [3.23, 4.21, 43.6], [1.81, 5.12, 42.67], [1.85, 3.24, 41.84], [2.81, 5.81, 41.15], [4.48, 5.08, 40.3], [0.7, 4.34, 39.44], [3.41, 4.34, 38.85], [1.76, 5.08, 37.97], [1.94, 3.3, 37.09], [2.85, 5.84, 36.54], [4.48, 5.08, 35.66], [0.68, 4.33, 34.78], [3.4, 4.33, 34.23], [1.76, 5.08, 33.35], [1.94, 3.3, 32.47], [2.85, 5.84, 31.92], [4.48, 5.08, 31.04], [0.68, 4.34, 30.15], [3.42, 4.35, 29.57], [1.76, 5.07, 28.68], [1.9, 3.29, 27.85], [2.86, 5.81, 27.2], [4.51, 5.11, 26.31], [0.9, 4.27, 25.43], [1.42, 6.75, 43.6], [5.44, 0.04, 42.67], [0.04, 5.78, 41.84], [0.99, 0.73, 41.15], [2.67, 0.0, 40.3], [4.33, 6.88, 39.44], [1.6, 6.88, 38.85], [5.39, 0.0, 37.97], [0.13, 5.84, 37.09], [1.03, 0.76, 36.54], [2.67, 0.0, 35.66], [4.31, 6.87, 34.78], [1.58, 6.87, 34.23], [5.39, 0.0, 33.35], [0.13, 5.84, 32.47], [1.03, 0.76, 31.92], [2.67, 0.0, 31.04], [4.32, 6.87, 30.18], [1.61, 6.86, 29.58], [5.4, 0.0, 28.77], [0.13, 5.86, 27.76], [0.99, 0.78, 27.35], [2.68, 0.03, 26.48], [1.35, 7.07, 25.17]], "relaxed_positions_A": [[1.77, 3.75, 6.8], [1.77, 0.07, 6.8], [5.26, 5.72, 7.27], [2.92, 1.91, 7.71], [0.28, 7.57, 7.72], [0.28, 3.86, 7.72], [2.89, 5.72, 7.49], [5.28, 1.91, 7.73], [3.81, 4.02, 8.8], [3.81, 7.42, 8.8], [1.05, 4.06, 9.35], [1.05, 7.37, 9.35], [2.57, 1.9, 9.98], [5.23, 5.72, 10.37], [2.79, 0.01, 10.36], [2.79, 3.81, 10.36], [0.24, 1.91, 10.43], [2.84, 5.72, 10.77], [4.3, 3.5, 11.51], [4.3, 0.31, 11.51], [1.58, 3.51, 11.94], [1.58, 0.3, 11.94], [0.1, 5.72, 12.66], [2.95, 1.9, 13.02], [0.0, 0.0, 13.06], [0.0, 3.81, 13.06], [2.5, 5.72, 13.11], [5.34, 1.9, 13.47], [3.86, 4.11, 14.19], [3.86, 7.32, 14.19], [1.14, 4.11, 14.62], [1.14, 7.32, 14.62], [2.62, 1.9, 15.34], [5.22, 5.72, 15.7], [2.72, 0.0, 15.75], [2.72, 3.81, 15.75], [0.22, 1.9, 15.79], [2.82, 5.72, 16.15], [4.3, 3.51, 16.87], [4.3, 0.3, 16.87], [1.58, 3.51, 17.3], [1.58, 0.3, 17.3], [0.1, 5.72, 18.02], [2.95, 1.9, 18.38], [0.0, 0.0, 18.43], [0.0, 3.81, 18.43], [2.5, 5.72, 18.47], [5.34, 1.9, 18.83], [3.87, 4.11, 19.52], [3.91, 7.33, 19.58], [1.15, 4.13, 19.97], [1.17, 7.3, 19.98], [2.62, 1.9, 20.69], [5.2, 5.72, 21.01], [2.67, 7.6, 21.16], [2.67, 3.79, 21.08], [0.22, 1.81, 21.14], [2.87, 5.71, 21.5], [4.35, 3.42, 22.15], [4.27, 0.33, 22.37], [1.63, 3.52, 22.66], [1.58, 0.3, 22.65], [0.14, 5.69, 23.27], [2.94, 1.98, 23.66], [5.33, 7.63, 23.91], [5.3, 3.88, 23.67], [2.47, 5.68, 23.78], [0.0, 1.87, 24.39], [3.84, 4.14, 24.69], [4.07, 7.02, 25.09], [5.04, 1.68, 43.63], [3.63, 2.59, 42.69], [3.66, 0.7, 41.86], [4.62, 3.27, 41.17], [0.85, 2.55, 40.32], [2.51, 1.81, 39.46], [5.23, 1.8, 38.87], [3.58, 2.55, 37.99], [3.76, 0.76, 37.11], [4.66, 3.3, 36.56], [0.85, 2.55, 35.68], [2.49, 1.8, 34.8], [5.21, 1.8, 34.25], [3.58, 2.55, 33.37], [3.76, 0.76, 32.49], [4.66, 3.3, 31.94], [0.85, 2.55, 31.06], [2.49, 1.8, 30.16], [5.2, 1.81, 29.63], [3.57, 2.56, 28.7], [3.76, 0.73, 27.9], [4.68, 3.32, 27.24], [0.81, 2.48, 26.38], [2.54, 1.82, 25.76], [3.23, 4.22, 43.63], [1.81, 5.13, 42.69], [1.85, 3.24, 41.86], [2.8, 5.81, 41.17], [4.48, 5.09, 40.32], [0.7, 4.35, 39.46], [3.41, 4.34, 38.87], [1.76, 5.09, 37.99], [1.94, 3.3, 37.11], [2.85, 5.84, 36.56], [4.48, 5.09, 35.68], [0.68, 4.34, 34.8], [3.4, 4.34, 34.25], [1.76, 5.09, 33.37], [1.94, 3.3, 32.49], [2.85, 5.84, 31.94], [4.48, 5.09, 31.06], [0.68, 4.35, 30.16], [3.41, 4.35, 29.59], [1.76, 5.07, 28.69], [1.9, 3.3, 27.85], [2.88, 5.81, 27.22], [4.51, 5.12, 26.31], [0.91, 4.27, 25.43], [1.41, 6.76, 43.63], [5.44, 0.05, 42.69], [0.03, 5.78, 41.86], [0.99, 0.73, 41.17], [2.67, 0.01, 40.32], [4.33, 6.89, 39.46], [1.6, 6.88, 38.87], [5.39, 0.01, 37.99], [0.13, 5.84, 37.11], [1.03, 0.76, 36.56], [2.67, 0.01, 35.68], [4.31, 6.88, 34.8], [1.58, 6.88, 34.25], [5.39, 0.01, 33.37], [0.13, 5.84, 32.49], [1.03, 0.76, 31.94], [2.67, 0.01, 31.06], [4.32, 6.87, 30.19], [1.61, 6.86, 29.6], [5.4, 0.01, 28.78], [0.14, 5.87, 27.76], [0.99, 0.78, 27.36], [2.67, 0.02, 26.49], [1.34, 7.05, 25.18]], "largest_force_eV_per_A": 0.061}, "notes_on_the_results": {"warnings": ["The joined cell has rearranged, moving an atom of F in MgF₂ by 2.5 Å, and another search could end elsewhere.", "The crystals have begun to react or mix, and the values include that. These atoms have lost at least half of their shortest bonds to their own crystal, and are bonded to the other: 1 F of MgF₂ (from Mg to Ti)."]}, "run_times": ["structure search with the learned potential PET-MAD and D3 (142 atoms): 319 s on 16 vCPUs (AMD EPYC).", "r²SCAN+rVV10 potentials and edges of a bulk crystal in our DFT code, 2 runs (6 to 20 atoms): 3 to 10 s each on 16 vCPUs (AMD EPYC).", "HSE06 band edges of a bulk crystal in our DFT code (20 atoms): 12 s on 60 vCPUs (AMD EPYC).", "HSE06 band edges of a bulk crystal in our DFT code (6 atoms): 5 s on 16 vCPUs (Intel Xeon).", "r²SCAN+rVV10 relaxation of a slab in our DFT code, 3 runs (70 to 142 atoms): 53 to 295 s each on 16 vCPUs (AMD EPYC).", "r²SCAN+rVV10 single point of a slab in our DFT code, 3 runs (70 to 142 atoms): 38 to 150 s each on 16 vCPUs (AMD EPYC)."]}